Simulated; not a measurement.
{"series": "Single impacts of Cl at 5 eV on bare W(110), along the normal", "what_changes": "the aim", "about": "These values are gathered from the members' own records, and the series may have further members that aren't given here. A pair of members is compared in the methods that have both. The methods disagree on it if two put it in opposite orders, each by more than any stated margin, and it's otherwise too close to tell if one is within that margin. Signs are counted likewise. A percentage is null where the mean size is within the margin. Agreement between methods doesn't show that they're right.", "quantities": [{"quantity": "the share of its energy that the projectile takes away, in %", "methods_and_checks": ["Each value is from one trajectory of a neutral atom into a slab at rest, by Born–Oppenheimer dynamics in VASP in the functional that is named. It hasn't been checked against measurements. The periodic cells are small, which can change what leaves and the damage. Such cells were tested against much larger ones with Ar, on a learned potential. Where either cell lost an atom off its top, both lost as many in about 70%. The counts of broken bonds differed by 28% of their mean. Bonds are judged by distance."], "members": [{"member": "a point 0.1 Å from the highest W atom", "note": "In r²SCAN: The Cl is reflected, and keeps 2.40 eV (48.0% of its energy). Nothing else leaves within 131 fs. No bond is left broken or new.", "r²SCAN": 48.0}, {"member": "point 1 of an evenly scattered sequence", "note": "In r²SCAN: The Cl stays, and once relaxed lies 1.9 Å above the host's top, bonded to 3 W (2.46 to 2.60 Å). Nothing leaves within 704 fs. Once relaxed, the slab's remaining atoms are within 0.1 Å of their places, and no bond between them is broken or new. Its own record lists a doubt.", "r²SCAN": 0.0}]}, {"quantity": "the projectile's greatest depth beneath the host's highest atom, in Å", "methods_and_checks": ["Each value is from one trajectory of a neutral atom into a slab at rest, by Born–Oppenheimer dynamics in VASP in the functional that is named. It hasn't been checked against measurements."], "members": [{"member": "a point 0.1 Å from the highest W atom", "r²SCAN": -1.69}, {"member": "point 1 of an evenly scattered sequence", "note": "Its own record lists a doubt.", "r²SCAN": -1.42}]}, {"quantity": "the greatest kinetic energy of any of the slab's atoms, in eV", "methods_and_checks": ["Each value is from one trajectory of a neutral atom into a slab at rest, by Born–Oppenheimer dynamics in VASP in the functional that is named. It hasn't been checked against measurements."], "members": [{"member": "a point 0.1 Å from the highest W atom", "r²SCAN": 2.6}, {"member": "point 1 of an evenly scattered sequence", "note": "Its own record lists a doubt.", "r²SCAN": 2.37}]}, {"quantity": "the potential energy at the step with the greatest force on the projectile, in eV", "methods_and_checks": ["Single points in VASP on structures from one r²SCAN trajectory for each member, counted from the slab at rest and the projectile far away. All the methods share those structures, and what an impact leaves is partly chance, so their agreement doesn't make a jump between members a trend. No such energy has been checked against a measurement."], "members": [{"member": "a point 0.1 Å from the highest W atom", "r²SCAN": 4.39, "r²SCAN+rVV10": 4.2, "PBEsol": 3.79, "RPBE": 5.04}, {"member": "point 1 of an evenly scattered sequence", "note": "Its own record lists a doubt.", "r²SCAN": 2.29, "r²SCAN+rVV10": 2.08, "PBEsol": 1.63, "RPBE": 3.01}], "agreement": {"margin": 0.2, "all methods": {"on_each_member's_sign": {"agree": 2, "disagree": 0}, "on_each_pair's_order": {"agree": 1, "disagree": 0}}, "r²SCAN+rVV10 against r²SCAN": {"on_each_member's_sign": {"agree": 2, "disagree": 0}, "on_each_pair's_order": {"agree": 1, "disagree": 0}, "mean_difference": -0.2, "mean_absolute_difference_as_percent_of_the_mean_size": 6.0, "mean_absolute_difference_in_changes_between_members_as_percent_of_their_mean_size": 1.0}, "PBEsol against r²SCAN": {"on_each_member's_sign": {"agree": 2, "disagree": 0}, "on_each_pair's_order": {"agree": 1, "disagree": 0}, "mean_difference": -0.63, "mean_absolute_difference_as_percent_of_the_mean_size": 18.9, "mean_absolute_difference_in_changes_between_members_as_percent_of_their_mean_size": 2.9}, "RPBE against r²SCAN": {"on_each_member's_sign": {"agree": 2, "disagree": 0}, "on_each_pair's_order": {"agree": 1, "disagree": 0}, "mean_difference": 0.685, "mean_absolute_difference_as_percent_of_the_mean_size": 20.5, "mean_absolute_difference_in_changes_between_members_as_percent_of_their_mean_size": 3.3}}}]}